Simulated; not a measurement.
{"film": "amorphous In₂O₃", "defect": "an added N₂ molecule", "series": "N₂ molecules in amorphous In₂O₃, from site to site", "method": "Plane-wave PAW DFT in our DFT code, at the one k-point (¼, ¼, ¼) and at the film's own fixed lattice. r²SCAN found the structures, with the middle of a smooth cutoff at 330 eV in the searches and then at 540 eV. HSE06, DD-PBE0 and HISS are single points at those structures, at 510 eV. DD-PBE0 has 1/ε∞ = 0.243 of exact exchange, by the film's calculated ε∞, and HISS is a double range-separated hybrid. An even number of electrons was relaxed without spin, and then tested for a lower magnetic state in r²SCAN, but not in the hybrids. \"HSE06, relaxed\" is no single point, but has each structure converged again in HSE06. At each charge DFT relaxed starting structures about the site. Where a first round of those gave a form of the wanted sort, with an even number of electrons, a learned potential proposed more. The lowest form of that sort was taken, which needn't be the lowest in the cell. Where hops were searched, it then settled, step by step, into any lower minimum that it reaches with its charge kept, either over less than 0.2 eV or, if that minimum is no hop away, by a way no higher than its lowest hop. The film wasn't annealed about it. Only whole, neutral N₂ was searched. The first starts lay within about 3.5 Å of the chosen O, and were followed wherever they relaxed to. No dispersion correction was added, which would lower a molecule's energy in the film. Its turning and rattling are treated as harmonic vibrations, which is crude in a wide void. A hop moves the defect by over 1.5 Å, or changes which anions are bonded to each other. It keeps its charge all the way, and in r²SCAN has a barrier back of at least 0.15 eV. Ways on which the charge leaves for a band weren't aimed at, and don't count. A hop may only cross the void that it's in, and leaving that can take several times as much, so the lowest doesn't show how mobile it is. It starts beside its cell's widest void, so the barriers to leaving that are probably higher than those between narrower places. A hop's barrier is r²SCAN's highest saddle over the start, with no zero-point energy or correction for images. Where it has several, those within 0.1 eV of that one were tested too, and some lower ones, as where its prefactor is large. Its rate adds the waiting time over any of them that lengthens the wait by a quarter or more in some method. An untested one may still be the slowest. A rate is along that one way, and counts no time in any minimum but the start. A hop's end may fall further. A single hop may be undone, so these aren't the activation energies of diffusion. Climbing-image nudged elastic bands (NEBs) ran towards the likeliest neighbouring minima. A saddle was sought at each hump, and any that converged was relaxed down both sides, until saddles, or NEBs with no hump, joined the two ends, or a few rounds had run. The lowest hops found are given, with each sort of end in turn. Rates are from harmonic transition-state theory with quantum modes and no thermal expansion, times Skodje and Truhlar's tunnelling factor for a parabolic barrier. A prefactor is one saddle's rate divided by exp(−barrier/kT), so it includes the zero-point energy, which the barrier leaves out. Every method's rate has r²SCAN's prefactor, in which any other mode within 15 cm⁻¹ of zero counts as 15. The modes are the whole cell's, at the lower cutoff. Structures and charges are r²SCAN's. A way that was still unjoined after a few rounds of NEBs was dropped, unless those put it under every joined hop, in which case more were run. In, Ga and Zn count as bonded to O, F or N within 2.65, 2.35 and 2.5 Å, and to Cl within 0.35 more. Two anions are bonded within 2.1 Å, or 2.3 with Cl. A metal's count of O leaves out an added O₂. Its bond to O is broken or made if it passes that length by 0.15 Å on both sides.", "film's_making": "The film is modelled by 7 cubic, periodic and stoichiometric cells of 180 atoms, with no surface and no hydrogen of their own. A learned potential cooled each from a melt, at 30 K/ps from 1,900 to 700 K, at no pressure. Most compositions were cooled more slowly, but those like this one then tend to crystallise. 5 more of this film's cells were dropped for beginning to crystallise. r²SCAN relaxed the cells to zero pressure, though a cube keeps a shear stress of about 1 GPa, and aged them: it put a vacancy (neutral, and +2) or a proton at each O, or a hydride beside each metal atom, relaxed, undid that and relaxed again, and kept any form that was over 0.04 eV lower with no O–O or metal–metal bond. A wider search can still find lower ones. A sputtered or ALD film isn't made so, and its structure may differ.", "known_errors": "At 14 sites of seven such defects in two compositions, r²SCAN's search was repeated with about twice the starts and paths. Two, of F and Cl in an O's place, found lower starts and hadn't ended. Of the others' 14 lowest barriers, eight stayed within 0.05 eV, and six fell, by 3 to 23%, so a lower hop is often missed. Converged again in cells four times as large, in r²SCAN at the lower cutoff, 13 barriers moved by 0.06 eV (root mean square; 4% of their mean), and one of them by about 20%. Another, which moves 26 atoms, didn't converge there. At the same structures, 94 r²SCAN barriers, none of them O₂'s, differed in VASP by 0.05 eV (root mean square; 4% of their mean), and the oxide ion's by 9%. Against the RPA at the same structures, 131 barriers of F, Cl, N₂ and the oxide ion differed by 8% in r²SCAN, 4% in HSE06, 5% in DD-PBE0 and 14% in HISS (root mean squares, over their mean of 1.3 eV). These defects' prefactors weren't tested, and nor was the harmonic approximation.", "lab_check": "We know of no measured barrier or rate that is surely this defect's, so these values are unchecked.", "cell": {"atoms": "In72 O108", "side_Å": 13.43, "film's_density_g/cm³": 6.77}, "site": "cell 5, site 140, an O that was chosen beside its cell's widest void", "charges": [{"charge": "0", "start": {"it_is": "an N₂ molecule", "bonds": ["N–N at 1.098 Å"], "its_anions": [{"atom": "N", "its_metals_(and_how_many_O_each_has)": "none", "Bader_charge_e": -0.02}, {"atom": "N", "its_metals_(and_how_many_O_each_has)": "none", "Bader_charge_e": -0.1}]}, "search": "12 relaxations at neighbouring places, 11 NEBs and 14 saddles, some of which may be the same", "hops": [{"hop": "N₂ moves to another place", "its_move_Å": 3.39, "saddles_on_the_way": 4, "film's_change": {"furthest_move": "N by 3.92 Å", "move_over_0.5_Å": "2 N, 6 O and 5 In", "bonds_broken": "10 In–O", "bonds_made": "6 In–O"}, "saddle": {"its_unstable_mode_moves_most": "O", "bonds": ["N–N at 1.099 Å"], "its_anions": [{"atom": "N", "its_metals_(and_how_many_O_each_has)": "none", "Bader_charge_e": -0.09}, {"atom": "N", "its_metals_(and_how_many_O_each_has)": "none", "Bader_charge_e": -0.06}], "moving_O's_metals": "In at 2.03 Å (5 O), In at 2.15 Å (6 O)", "atoms_within_3.5_Å_of_the_moving_O_xyz": "O 0.00 0.00 0.00; In 0.33 -1.46 1.37; In -0.35 2.11 -0.20; N 0.00 -0.45 -2.30; O 1.63 2.21 0.42; O -2.31 1.43 -0.83; In -2.46 0.46 1.41; O -0.91 2.00 1.94; N 0.87 -1.05 -2.60; O -0.06 -3.07 -0.25; O -1.68 -1.54 2.09; In 2.69 1.19 -0.98; O 0.80 -0.39 3.08", "imaginary_wavenumber_cm⁻¹": 151}, "end": {"it_is": "an N₂ molecule", "bonds": ["N–N at 1.100 Å"], "its_anions": [{"atom": "N", "its_metals_(and_how_many_O_each_has)": "none", "Bader_charge_e": 0.03}, {"atom": "N", "its_metals_(and_how_many_O_each_has)": "In at 2.61 Å (4 O), In at 2.62 Å (5 O)", "Bader_charge_e": -0.14}]}, "end_over_the_start_eV": {"r²SCAN": 0.97, "HSE06": 0.98, "DD-PBE0": 0.99, "HISS": 1.01, "HSE06, relaxed": 0.98}, "barrier_eV": {"r²SCAN": 1.75, "HSE06": 1.89, "DD-PBE0": 1.9, "HISS": 2.04, "HSE06, relaxed": 1.92}, "barrier's_range_across_methods": {"eV": 0.29, "percent_of_their_mean": 15}, "zero-point_change_eV": 0.01, "rates": {"100 °C": {"prefactor_THz": 0.32, "log10_of_the_rate_per_second": {"r²SCAN": -12.1, "HSE06": -14.1, "DD-PBE0": -14.1, "HISS": -16.0, "HSE06, relaxed": -14.4}, "range_in_decades": 3.9}, "250 °C": {"prefactor_THz": 0.32, "log10_of_the_rate_per_second": {"r²SCAN": -5.4, "HSE06": -6.7, "DD-PBE0": -6.8, "HISS": -8.2, "HSE06, relaxed": -7.0}, "range_in_decades": 2.8}, "400 °C": {"prefactor_THz": 0.31, "log10_of_the_rate_per_second": {"r²SCAN": -1.6, "HSE06": -2.7, "DD-PBE0": -2.7, "HISS": -3.8, "HSE06, relaxed": -2.9}, "range_in_decades": 2.2}}, "notes": ["Much of the cell rearranges on the way, so its barrier and prefactor may depend strongly on the cell's size."]}], "barriers_of_the_other_hops_that_were_found,_in_r²SCAN_at_the_lower_cutoff_eV": [1.97, 1.99, 2.2, 2.25, 3.08]}], "note_on_the_runs": "A run of rough relaxations has up to four, with the time of all and the steps of the longest.", "run_times": ["rough r²SCAN relaxations of a search, in our DFT code, 3 runs (182 atoms): 960 to 1,544 s each on 4 vCPUs (AMD EPYC, Intel Xeon).", "rough r²SCAN bands, with their saddles and descents, in our DFT code, 11 runs (182 atoms): 268 to 7,536 s each on 4 vCPUs (AMD EPYC, Intel Xeon).", "r²SCAN saddle search and single point, in our DFT code (182 atoms): 369 s on 8 vCPUs (AMD EPYC).", "single points in HSE06, DD-PBE0, HISS, with the search for lower states, in our DFT code, 2 runs (182 atoms): 948 to 1,807 s each on 16 vCPUs (AMD EPYC, Intel Xeon).", "HSE06 saddle search and single point, in our DFT code (182 atoms): 1,024 s on 16 vCPUs (AMD EPYC).", "r²SCAN relaxation and single point, in our DFT code (182 atoms): 486 s on 8 vCPUs (Intel Xeon).", "HSE06 relaxation and single point, in our DFT code (182 atoms): 470 s on 16 vCPUs (AMD EPYC).", "the whole cell's rough r²SCAN force constants, by finite differences, in our DFT code, 2 runs (182 atoms): 16,583 to 17,582 s each on 4 vCPUs (AMD EPYC)."]}